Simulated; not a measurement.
{"subject": "Segregation of F to the Σ3 (112)[1-10] symmetric tilt boundary of Cu (fcc)", "series": ["Guests at the Σ3 (112)[1-10] symmetric tilt boundary of Cu (fcc), in which the guest changes", "F at the grain boundaries of Cu (fcc), in which the boundary changes", "F at the Σ3 (112)[1-10] symmetric tilt boundary of fcc metals, in which the host changes"], "method": "Plane-wave PAW r²SCAN, at a cutoff of 570 eV, with no spin–orbit coupling, zero-point energy or entropy. The periodic cell has 232 sites and one guest for every 0.63 nm² of the boundary, 8.0 Å from its images. Its size is fixed, and its second boundary, whose atoms are held, is 21.3 Å away. The learned potential PET-MAD proposed forms at the boundary from 68 starts. r²SCAN relaxed 9 of those forms, mostly the likeliest to be lowest. The perfect crystal, in a cell of 108 sites, was searched likewise. The starts had the guest both on sites and in holes, and an atom that it replaces goes to the perfect crystal. A guest beside a vacancy wasn't tried, and a large one may lie lower there. Relaxations ran to 0.015 eV/Å, looser than the program's default, on 6 k-points with a Gaussian smearing of 0.25 eV. Each energy is a single point on 21 k-points, at a smearing of 0.15 eV, with a search for lower electronic states, extrapolated to no smearing. In those the program solves a few k-points and interpolates to the rest, which isn't its default, and the search's trials take a coarser mesh. The other cells' meshes are about as dense. The other methods are such single points on r²SCAN's lowest structures, scaled to their own volume of Cu: PBEsol (510 eV, lengths × 0.9964) and RPBE (510 eV, lengths × 1.0269). Neighbours are an element's atoms up to 1.25 times as far as its nearest. A segregation energy is a form's energy less that of the guest's lowest form in the perfect crystal, so a negative one means that the boundary binds it. Whether the guest would dissolve or precipitate isn't tested.", "known_errors": "In our tests on 14 cases in metals, twice the area moved the lowest segregation energy by 0.04 eV on average (6% of the mean size, and at most 0.20 eV), and the change in the work of separation by 0.05 eV on average (5% of the mean size, and at most 0.39 eV). Harder searches on other potentials found a form over 0.05 eV lower, in the bulk or at the boundary, in none of 40 random cases, and on the faces in 1 of 40.", "lab_check": "This sort missed its lab check, of segregation energies in metals. Differences between guests' enthalpies in one metal were off by 0.43 eV, or 139% of their measured size. The median of three of our higher-energy boundaries stood for a polycrystal. Ours is the lowest site's energy at 0 K, while a measurement is made hot, and averages over many sites.", "clean_boundary": {"method": "r²SCAN", "crystal": "fcc", "sigma": 3, "disorientation_deg": 60.0, "energy_J_m2": 0.657, "excess_volume_A": 0.1, "work_of_separation_J_m2": 2.94, "roomiest_hole_radius_A": 1.91, "roomiest_hole_radius_in_the_bulk_A": 1.79, "repeat_in_coincidence_cells": 1, "found_by": "A search of 1,000 trials on interatomic potentials, ranked by the learned PET-MAD, varied the grains' slide, the boundary's number of atoms and its repeat, at the crystal's composition. r²SCAN relaxed the lowest candidates, and this is the lowest of those that ended soundly, or the simplest that ties with it."}, "in_the_perfect_crystal": [{"form": "in place of Cu", "r²SCAN": {"site_without_the_guest": {"neighbours": "12 Cu at a mean 2.53 Å", "Voronoi_volume_A3": 11.4}, "guest_off_that_site_A": 0.41, "guest_to_neighbours_A": {"Cu": [2.27, 2.3, 2.31, 2.34, 2.56, 2.56, 2.62, 2.62, 2.81, 2.83, 2.84]}, "guest_Voronoi_volume_A3": 11.7, "largest_move_of_the_host_A": 0.05, "guest_Bader_charge_e": -0.75}}, {"form": "interstitial", "r²SCAN": {"nearest_site_of_the_clean_cell_A": 1.54, "guest_to_neighbours_A": {"Cu": [1.92, 1.92, 1.93, 1.93]}, "guest_Voronoi_volume_A3": 9.8, "largest_move_of_the_host_A": 0.38, "guest_Bader_charge_e": -0.76, "above_the_lowest_eV": 0.9}}], "at_the_boundary": [{"form": "in place of Cu, on the plane", "such_places_per_nm2": 6.39, "r²SCAN": {"site_without_the_guest": {"neighbours": "11 Cu at a mean 2.51 Å", "Voronoi_volume_A3": 11.7}, "guest_off_that_site_A": 0.57, "guest_to_neighbours_A": {"Cu": [2.18, 2.19, 2.19, 2.37, 2.61, 2.62]}, "guest_Voronoi_volume_A3": 12.1, "largest_move_of_the_host_A": 0.18, "guest_Bader_charge_e": -0.77, "segregation_energy_eV": -0.47}}, {"form": "in place of Cu, 1.1 Å from the plane", "such_places_per_nm2": 6.39, "r²SCAN": {"site_without_the_guest": {"neighbours": "11 Cu at a mean 2.50 Å", "Voronoi_volume_A3": 11.6}, "guest_off_that_site_A": 0.55, "guest_to_neighbours_A": {"Cu": [2.23, 2.23, 2.32, 2.32, 2.33, 2.64, 2.65, 2.78, 2.78]}, "guest_Voronoi_volume_A3": 12.0, "largest_move_of_the_host_A": 0.44, "guest_Bader_charge_e": -0.76, "segregation_energy_eV": -0.45}}, {"form": "interstitial, 0.4 Å from the plane", "such_places_per_nm2": 6.39, "r²SCAN": {"nearest_site_of_the_clean_cell_A": 1.28, "guest_to_neighbours_A": {"Cu": [2.01, 2.08, 2.08, 2.09, 2.14]}, "guest_Voronoi_volume_A3": 10.4, "largest_move_of_the_host_A": 0.74, "guest_Bader_charge_e": -0.77, "segregation_energy_eV": -0.44}}, {"form": "in place of Cu, 0.9 Å from the plane", "such_places_per_nm2": 6.39, "r²SCAN": {"site_without_the_guest": {"neighbours": "12 Cu at a mean 2.58 Å", "Voronoi_volume_A3": 12.0}, "guest_off_that_site_A": 0.44, "guest_to_neighbours_A": {"Cu": [2.18, 2.19, 2.19, 2.62, 2.62, 2.72, 2.72]}, "guest_Voronoi_volume_A3": 12.3, "largest_move_of_the_host_A": 0.16, "guest_Bader_charge_e": -0.76, "segregation_energy_eV": -0.39}}, {"form": "interstitial, 1.6 Å from the plane", "such_places_per_nm2": 6.39, "r²SCAN": {"nearest_site_of_the_clean_cell_A": 1.46, "guest_to_neighbours_A": {"Cu": [2.07, 2.09, 2.09, 2.1, 2.29]}, "guest_Voronoi_volume_A3": 11.0, "largest_move_of_the_host_A": 0.64, "guest_Bader_charge_e": -0.78, "segregation_energy_eV": -0.39}}, {"form": "in place of Cu, 2.5 Å from the plane", "such_places_per_nm2": 6.39, "r²SCAN": {"site_without_the_guest": {"neighbours": "11 Cu at a mean 2.51 Å", "Voronoi_volume_A3": 11.7}, "guest_off_that_site_A": 0.44, "guest_to_neighbours_A": {"Cu": [2.08, 2.19, 2.55, 2.56, 2.58, 2.59]}, "guest_Voronoi_volume_A3": 12.0, "largest_move_of_the_host_A": 0.14, "guest_Bader_charge_e": -0.76, "segregation_energy_eV": -0.37}}], "lowest_form": {"segregation_energy_eV": {"r²SCAN": -0.47, "PBEsol": -0.41, "RPBE": -0.39}, "agreement": "The methods agree on the sign. In r²SCAN, PBEsol and RPBE the boundary binds the guest. They span 0.08 eV, or 17% of the largest."}, "cohesion": {"method": "The cell is parted at the weakest cut that was found for the clean boundary (others may be as weak) by 13 Å of vacuum, with a dipole correction, and relaxed. The change in the work of separation is the guest's energy on the faces less that in its lowest form at the boundary (Rice and Wang's measure), so a positive one strengthens it and a negative one embrittles it. This is ideal brittle parting, with no plasticity, and it matters only as far as the guest gathers there. r²SCAN relaxed 4 of the potential's forms on the faces.", "lab_check": "This sort passed its lab check, of the sign of a guest's effect on cohesion in metals. Most of those measurements are loose, and the size of the change is unchecked.", "with_the_guest_in_its_lowest_form_on_or_just_under_either_face": {"form": "added, 1.5 Å beyond the outermost plane of a face", "r²SCAN": {"guest_to_neighbours_A": {"Cu": [1.92, 1.92]}, "largest_move_of_the_host_A": 0.16, "guest_Bader_charge_e": -0.71, "change_in_work_function_eV": 0.63, "segregation_energy_eV": -2.79}, "change_in_work_of_separation_eV_per_guest": {"r²SCAN": -2.32, "PBEsol": -2.46, "RPBE": -2.22}, "at_this_coverage": {"r²SCAN": {"J_m2": -0.59, "percent_of_the_clean_work": -20.2}}, "agreement": "The methods agree on the sign. In r²SCAN, PBEsol and RPBE it lowers the work of separation of the boundary. They span 0.24 eV, or 10% of the largest."}, "with_the_guest_left_where_that_cut_finds_it": {"form": "0.5 Å beyond the outermost plane of a face, with one Cu site left empty 2.0 Å away", "r²SCAN": {"site_without_the_guest": {"neighbours": "7 Cu at a mean 2.48 Å"}, "guest_off_that_site_A": 1.98, "guest_to_neighbours_A": {"Cu": [1.95, 2.21, 2.27]}, "largest_move_of_the_host_A": 0.12, "guest_Bader_charge_e": -0.74, "change_in_work_function_eV": 0.15, "segregation_energy_eV": -2.15}, "change_in_work_of_separation_eV_per_guest": {"r²SCAN": -1.68, "PBEsol": -1.79, "RPBE": -1.6}, "at_this_coverage": {"r²SCAN": {"J_m2": -0.43, "percent_of_the_clean_work": -14.6}}, "agreement": "The methods agree on the sign. In r²SCAN, PBEsol and RPBE it lowers the work of this parting, which isn't the easiest. They span 0.19 eV, or 11% of the largest."}}, "structure": {"about": "The lowest form at the boundary, relaxed in r²SCAN, in Å, from the guest outwards. The boundary is normal to z.", "cell": [[5.057, 6.193, 0.0], [-5.057, 6.193, 0.0], [0.0, 0.0, 42.538]], "atoms": "F 0.00 0.00 0.00; Cu 0.01 0.83 -2.01; Cu -1.32 -1.29 -1.18; Cu 1.33 -1.29 -1.18; Cu 0.00 -1.82 1.52; Cu -2.55 0.42 0.34; Cu 2.56 0.42 0.34; Cu -1.27 0.07 2.53; Cu 1.28 0.07 2.53; Cu -1.25 2.26 1.35; Cu 1.25 2.26 1.34; Cu 0.00 2.91 -0.64; Cu -2.54 0.80 -2.06; Cu 2.55 0.80 -2.06; Cu 0.00 -3.35 -0.64; Cu -2.54 -1.80 1.41; Cu 2.54 -1.80 1.41; Cu 0.01 -1.25 -3.40; Cu -2.51 2.82 -0.64; Cu 2.52 2.82 -0.64; Cu 0.00 2.06 3.39; Cu -3.79 -1.22 -1.11; Cu 3.80 -1.22 -1.11; Cu -1.25 2.88 -2.76; Cu 1.27 2.88 -2.76; Cu -1.27 -3.90 1.35; Cu 1.27 -3.90 1.35; Cu -2.53 -1.26 -3.42; Cu 2.54 -1.26 -3.41; Cu -1.25 0.80 -4.20; Cu 1.27 0.80 -4.20; Cu -1.27 -2.05 3.79; Cu -1.26 -3.31 -2.77; Cu 1.27 -2.05 3.79; Cu 1.27 -3.31 -2.77; Cu -3.79 0.07 2.51; Cu 3.79 0.07 2.51; Cu 0.00 4.38 1.45; Cu 0.00 -0.05 4.70; Cu -2.52 2.06 3.40; Cu 2.52 2.06 3.40; Cu 0.00 -4.13 3.40; Cu -2.53 -0.05 4.71; Cu 2.54 -0.05 4.71; Cu 0.01 2.88 -4.94; Cu -3.79 0.81 -4.23; Cu 3.80 0.81 -4.23; Cu -1.26 4.14 3.80; Cu 1.26 4.14 3.80; Cu 0.01 -5.39 -2.05; Cu 0.00 -5.78 0.35; Cu -1.25 -1.26 -5.63; Cu 1.27 -1.26 -5.63; Cu 0.01 -3.31 -4.93; Cu -1.26 2.02 5.49; Cu 1.26 2.02 5.49; Cu 0.01 4.94 -3.41; Cu -2.52 2.88 -4.93; Cu 2.53 2.88 -4.93; Cu 0.00 -2.12 6.07; Cu 0.01 0.81 -6.39; Cu -3.78 -1.25 -5.63; Cu 3.80 -1.25 -5.63; Cu -2.51 0.81 -6.39; Cu -2.52 -2.12 6.08; Cu 2.53 -2.12 6.08; Cu 2.53 0.81 -6.39; Cu -1.26 -0.08 6.89; Cu 1.27 -0.07 6.89; Cu -1.26 -4.18 5.49; Cu 1.27 -4.18 5.49; Cu 0.00 4.07 6.09; Cu 0.00 6.14 4.70; Cu -1.26 2.87 -7.11; Cu 1.27 2.87 -7.11; Cu -3.79 -0.07 6.89; Cu 3.80 -0.07 6.89; Cu 0.00 1.99 7.64; Cu 0.01 -1.25 -7.83; Cu -1.26 -3.32 -7.11; Cu 1.27 -3.32 -7.11; Cu -2.52 1.99 7.64; Cu 2.53 1.99 7.64; Cu -2.52 -1.26 -7.83; Cu 2.54 -1.26 -7.83; Cu 0.01 -5.39 -6.40; Cu -1.26 -2.14 8.31; Cu 1.27 -2.14 8.31; Cu -1.25 0.81 -8.58; Cu 0.01 -4.20 7.63; Cu 1.27 0.81 -8.58; Cu 0.01 -0.09 9.07; Cu 0.01 4.94 -7.83; Cu -1.26 4.05 8.31; Cu 1.27 4.05 8.31; Cu -3.78 0.81 -8.58; Cu -2.52 -0.09 9.07; Cu 3.80 0.81 -8.58; Cu 2.54 -0.09 9.07; Cu 0.01 2.87 -9.29; Cu 0.01 -3.32 -9.29; Cu -2.52 2.87 -9.30; Cu 2.54 2.87 -9.30; Cu -1.26 1.98 9.81; Cu 1.27 1.98 9.81; Cu -1.25 -1.26 -10.02; Cu 1.28 -1.26 -10.02; Cu 0.01 -2.15 10.51; Cu -1.26 -4.21 9.81; Cu 1.27 -4.21 9.81; Cu -3.78 -1.26 -10.02; Cu 3.81 -1.26 -10.02; Cu 0.01 0.81 -10.78; Cu 0.01 6.11 9.07; Cu -2.52 -2.16 10.51; Cu 2.54 -2.16 10.51; Cu -2.52 0.81 -10.78; Cu 2.54 0.80 -10.78; Cu 0.01 4.04 10.51; Cu -1.25 -0.10 11.26; Cu 1.27 -0.10 11.26; Cu -3.78 -0.10 11.26; Cu 3.80 -0.10 11.26; Cu -1.25 2.87 -11.47; Cu 1.28 2.87 -11.47; Cu -1.25 -3.33 -11.47; Cu 1.28 -3.33 -11.47; Cu 0.01 -5.39 -10.77; Cu 0.01 1.97 11.99; Cu 0.02 -1.26 -12.21; Cu -2.52 1.96 11.99; Cu 2.54 1.96 11.99; Cu -2.51 -1.26 -12.21; Cu 2.54 -1.26 -12.21; Cu 0.01 -4.23 11.99; Cu -1.25 -2.17 12.70; Cu 1.28 -2.17 12.70; Cu -1.25 0.80 -12.99; Cu 1.28 0.80 -12.99; Cu 0.01 4.94 -12.21; Cu -1.25 4.03 12.70; Cu 1.28 4.03 12.70; Cu 0.01 -0.11 13.45; Cu -3.78 0.80 -12.99; Cu 3.81 0.80 -12.99; Cu -2.52 -0.11 13.45; Cu 2.54 -0.11 13.45; Cu 0.02 2.86 -13.64; Cu 0.02 -3.33 -13.64; Cu -2.51 2.86 -13.64; Cu 2.54 2.86 -13.64; Cu -1.25 1.95 14.17; Cu 1.28 1.95 14.17; Cu -1.25 -1.26 -14.40; Cu 1.28 -1.26 -14.40; Cu 0.01 6.09 13.45; Cu -1.25 -4.24 14.17; Cu 1.28 -4.24 14.17; Cu -3.77 -1.26 -14.40; Cu 3.81 -1.26 -14.40; Cu 0.01 -2.18 14.88; Cu -2.51 -2.18 14.88; Cu 0.02 0.78 -15.23; Cu 2.54 -2.18 14.88; Cu 0.01 4.02 14.88; Cu -2.51 0.78 -15.23; Cu 2.55 0.78 -15.23; Cu -1.25 -0.12 15.66; Cu 1.28 -0.12 15.66; Cu -1.25 2.85 -15.77; Cu 1.28 2.85 -15.77; Cu -3.78 -0.12 15.66; Cu 3.81 -0.12 15.66; Cu 0.02 -5.41 -15.23; Cu -1.25 -3.35 -15.77; Cu 1.28 -3.35 -15.77; Cu 0.02 1.94 16.35; Cu 0.02 -1.29 -16.58; Cu -2.51 1.94 16.35; Cu 2.54 1.94 16.35; Cu -2.51 -1.29 -16.58; Cu 2.55 -1.29 -16.58; Cu 0.02 -4.26 16.35; Cu -1.25 -2.19 17.06; Cu 1.28 -2.19 17.06; Cu 0.02 4.90 -16.58; Cu -1.25 4.01 17.06; Cu 1.28 4.01 17.06; Cu -1.24 0.68 -17.55; Cu 1.28 0.68 -17.55; Cu 0.02 -0.13 17.89; Cu -3.77 0.68 -17.55; Cu 3.81 0.68 -17.55; Cu 0.02 2.76 -17.84; Cu -2.51 -0.13 17.88; Cu 2.55 -0.13 17.88; Cu 0.02 -3.43 -17.84; Cu -2.51 2.76 -17.84; Cu 2.55 2.76 -17.84; Cu -1.25 1.92 18.51; Cu 1.28 1.92 18.51; Cu -1.25 -1.48 -18.77; Cu 1.28 -1.48 -18.77; Cu 0.02 6.06 17.88; Cu -1.25 -4.27 18.51; Cu 1.28 -4.27 18.51; Cu -3.77 -1.48 -18.77; Cu 3.81 -1.48 -18.77; Cu 0.02 -2.20 19.22; Cu -2.51 -2.20 19.22; Cu 2.55 -2.20 19.22; Cu 0.02 3.99 19.22; Cu 0.02 0.34 -19.92; Cu -1.25 2.44 -19.87; Cu 1.28 2.44 -19.87; Cu -2.51 0.34 -19.92; Cu 2.55 0.34 -19.92; Cu -1.25 -0.18 20.19; Cu 1.28 -0.18 20.19; Cu -1.25 -3.75 -19.87; Cu 1.28 -3.75 -19.87; Cu -3.78 -0.18 20.19; Cu 3.81 -0.18 20.19; Cu 0.02 1.95 20.63; Cu 0.02 -5.85 -19.92; Cu -2.51 1.95 20.63; Cu 2.55 1.95 20.63; Cu 0.02 -1.88 -20.93; Cu 0.02 -4.24 20.63; Cu -2.51 -1.88 -20.93; Cu 2.55 -1.88 -20.93; Cu 0.02 4.31 -20.93"}, "run_times": ["relaxations with the learned potential PET-MAD, which propose the guest's sites, 4 runs (108 to 232 atoms): 140 to 1,035 s each on 16 vCPUs (AMD EPYC, Intel Xeon).", "r²SCAN relaxation, 5 runs (108 to 109 atoms): 110 to 409 s each on 8 vCPUs (AMD EPYC).", "r²SCAN single point, with a search for lower electronic states, in the DFT code, 11 runs (108 to 233 atoms): 37 to 250 s each on one H100.", "r²SCAN single point, with a search for lower electronic states, in the DFT code (109 atoms): 39 s on one H200.", "PBEsol stresses of the perfect crystal, for its lattice, in the DFT code (1 atoms): 4 s on 16 vCPUs (AMD EPYC).", "PBEsol single point, with a search for lower electronic states, in the DFT code, 7 runs (108 to 233 atoms): 25 to 80 s each on one H100.", "RPBE stresses of the perfect crystal, for its lattice, in the DFT code (1 atoms): 5 s on 16 vCPUs (AMD EPYC).", "RPBE single point, with a search for lower electronic states, in the DFT code, 7 runs (108 to 233 atoms): 25 to 90 s each on one H100.", "r²SCAN relaxation, 7 runs (232 to 233 atoms): 310 to 3,042 s each on 32 vCPUs (AMD EPYC, Intel Xeon).", "r²SCAN relaxation, 13 runs (232 to 233 atoms): 22 to 41 s each on one H100.", "r²SCAN single point, with a search for lower electronic states, in the DFT code (232 atoms): 2,111 s on 32 vCPUs (AMD EPYC)."]}